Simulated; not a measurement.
{"formula": "Fr2NaAlP2", "space_group": "Ibam", "property": "effective masses", "method": {"name": "r²SCAN+rVV10 without spin–orbit coupling or phonons, as the bare bands' conductivity masses, averaged over each edge's carriers at 300 K", "program": "The DFT code and BoltzTraP2 26.3.1", "known_error": "In our tests against HSE06 with spin–orbit coupling, r²SCAN's mean masses were 8% off for the electrons of 12 semiconductors and 13% off for the holes of nine, which were mostly too light."}, "notes": ["A carrier's mass is the harmonic mean over directions.", "The distance to the next band is the least at one k-point, among the states within 0.1 eV of the edge.", "Coordinates of k are in the reciprocal axes of the conventional cell.", "The remaining notes are on the crystal's structure and ground state.", "Nearly all the compounds of Fr from which the hull is built are copies of like elements' compounds, so a missing competing phase is likelier than usual.", "The gap in r²SCAN+rVV10 is typically 20 to 30% too narrow, by our tests."], "structure": {"cell": {"a": 6.713, "b": 16.693, "c": 6.378}, "sites": [["Fr", "8j", 0.2267, 0.1742, 0], ["Na", "4a", 0, 0, 0.25], ["Al", "4b", 0.5, 0, 0.25], ["P", "8j", 0.1967, 0.4224, 0]], "relaxed_in": "r²SCAN+rVV10", "starting_structure": "a guess, made by putting other elements into another crystal's structure, with its cell estimated from like compounds, by learned potentials and a fit to DFT's volumes"}, "values": {"electron_mass_mₑ": 0.19, "electron_masses_by_direction_mₑ": {"along a": 0.19, "along b": 0.2, "along c": 0.2}, "electron_density_of_states_mass_mₑ": 0.19, "effective_density_of_conduction_states_at_300_K_per_cm3": 2e+18, "conduction_bottom_at": "Γ", "distance_to_the_next_conduction_band_eV": 0.11, "hole_mass_mₑ": 2.2, "hole_masses_by_direction_mₑ": {"along c": 1.5, "along a": 1.6, "along b": 14}, "hole_density_of_states_mass_mₑ": 3.5, "effective_density_of_valence_states_at_300_K_per_cm3": 1.6e+20, "valence_top_at": "near k = (0.38, 0.08, 0)", "distance_to_the_next_valence_band_eV": 0.2}, "ground_state": {"method": "r²SCAN+rVV10", "program": "dft", "energy_above_hull_meV_per_atom": 0, "magnetic_order": "none"}, "run_times": {"this_property": ["r²SCAN+rVV10 single point with band energies, 6 runs (12 atoms, 32 k-points): from 15 s (bands at 32 k-points) to 56 s (bands at 320 k-points) on 16 vCPUs, summing to 3.2 min.", "r²SCAN+rVV10 single point with band energies (12 atoms, 32 k-points, bands at 1 k-point): 23 s on 4 vCPUs (Intel Xeon).", "BoltzTraP2, band interpolation and Boltzmann transport (12 atoms, 5 bands, 699 irreducible k-points): 13 s on 4 vCPUs (AMD EPYC).", "Together these used 54 vCPU-minutes."]}}